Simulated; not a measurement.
{"series": "Adsorption of N2H4 on hydroxylated HfO₂", "what_changes": "its form and face", "about": "These values are gathered from the members' own records, and the series may have further members that aren't given here. A pair of members is compared in the methods that have both. The methods disagree on it if two put it in opposite orders, each by more than any stated margin, and it's otherwise too close to tell if one is within that margin. Signs are counted likewise. A percentage is null where the mean size is within the margin. Agreement between methods doesn't show that they're right.", "quantities": [{"quantity": "adsorption energy, in eV", "methods_and_checks": ["Plane-wave PAW DFT, with one adsorbate in a periodic slab's cell. A learned potential proposed the poses, r²SCAN+rVV10 relaxed the best, and the other functionals took its lowest structure, which they relaxed again on metals and left as it was elsewhere, so another form may be lower in them. Each value is for the lowest structure found in which the adsorbate stays whole, counted from the clean slab and the free adsorbate, and is negative for binding. A member that reacted in every start, or in effect in its lowest structure, is missing. Reactions weren't searched for and no barrier was calculated, so a member with no remark on a lower product may be only metastable too. Members can also differ in their cell, as each one's coverage shows, and unlike surfaces in their slab's thickness and in how fully they're ended."], "members": [{"member": "hydroxylated monoclinic HfO₂(-111), with 2.3 terminal OH and 2.3 bridging OH per nm²", "note": "0.8 per nm²; N bonded to the surface's Hf at 2.35 Å, hydrogen-bonded; its class is unchecked against measurements", "r²SCAN+rVV10": -1.75, "rev-vdW-DF2": -1.59, "RPBE-D3": -1.53, "HSE06-D3": -1.71, "ωB97M-V": -1.75}, {"member": "hydroxylated monoclinic HfO₂(001), with 7.6 bridging OH per nm²", "note": "0.9 per nm²; N bonded to the surface's Hf at 2.46 Å, hydrogen-bonded; its class is unchecked against measurements", "r²SCAN+rVV10": -1.49, "rev-vdW-DF2": -1.28, "RPBE-D3": -1.12, "HSE06-D3": -1.36, "ωB97M-V": -1.44}, {"member": "amorphous HfO₂ with 6.7 OH per nm²", "note": "0.8 per nm²; N bonded to the surface's Hf at 2.48 Å, hydrogen-bonded, reaching below the outermost atoms; its class is unchecked against measurements", "r²SCAN+rVV10": -1.44, "rev-vdW-DF2": -1.28, "RPBE-D3": -1.25, "HSE06-D3": -1.39, "ωB97M-V": -1.41}], "agreement": {"margin": 0.05, "all methods": {"on_each_member's_sign": {"agree": 3, "disagree": 0}, "on_each_pair's_order": {"agree": 2, "disagree": 0, "too_close_to_tell": 1}}, "rev-vdW-DF2 against r²SCAN+rVV10": {"on_each_member's_sign": {"agree": 3, "disagree": 0}, "on_each_pair's_order": {"agree": 2, "disagree": 0, "too_close_to_tell": 1}, "mean_difference": 0.177, "mean_absolute_difference_as_percent_of_the_mean_size": 11.3, "mean_absolute_difference_in_changes_between_members_as_percent_of_their_mean_size": 16.1}, "RPBE-D3 against r²SCAN+rVV10": {"on_each_member's_sign": {"agree": 3, "disagree": 0}, "on_each_pair's_order": {"agree": 2, "disagree": 0, "too_close_to_tell": 1}, "mean_difference": 0.26, "mean_absolute_difference_as_percent_of_the_mean_size": 16.7, "mean_absolute_difference_in_changes_between_members_as_percent_of_their_mean_size": 58.1}, "HSE06-D3 against r²SCAN+rVV10": {"on_each_member's_sign": {"agree": 3, "disagree": 0}, "on_each_pair's_order": {"agree": 2, "disagree": 0, "too_close_to_tell": 1}, "mean_difference": 0.0733, "mean_absolute_difference_as_percent_of_the_mean_size": 4.7, "mean_absolute_difference_in_changes_between_members_as_percent_of_their_mean_size": 29.0}, "ωB97M-V against r²SCAN+rVV10": {"on_each_member's_sign": {"agree": 3, "disagree": 0}, "on_each_pair's_order": {"agree": 2, "disagree": 0, "too_close_to_tell": 1}, "mean_difference": 0.0267, "mean_absolute_difference_as_percent_of_the_mean_size": 1.7, "mean_absolute_difference_in_changes_between_members_as_percent_of_their_mean_size": 16.1}}}]}